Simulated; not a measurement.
{"material": "amorphous La₅₈Si₄₂ oxynitride with 10% N", "family": "silicate, aluminate and oxynitride glasses", "design": {"Al": 0, "Mg": 0, "Sr": 0, "La": 58, "Y": 0, "Sc": 0, "Ta": 0, "Ti": 0, "nitrogen": 10}, "nominal_atomic_percent": {"La": 22.07, "Si": 15.98, "O": 55.76, "N": 6.2}, "method": "One small cell of this glass, which a learned potential quenched from the melt. r²SCAN in the DFT code relaxed the atoms without spin, in a cell whose volume the potential had set, and HSE06 was run on the result. A gap lies between a cell's highest filled and lowest empty levels at Γ, so tail and defect states count. The formation energy is from the elements' crystals and O₂ and N₂ molecules, with no correction. The quench is many orders of magnitude faster than any real melt's, and the glass has no hydrogen or pores, so a deposited film may be denser or lighter. This composition may crystallise, unmix or lose nitrogen when it is really melted.", "check_against_measurements": "None of these values has been checked against measurements.", "atoms_in_the_cell": {"La": 17, "N": 5, "O": 44, "Si": 13}, "shows_crystalline_order": false, "formation_energy_ev_per_atom": -3.204, "r2scan_gap_ev": 3.452, "hse06_gap_ev": 4.438, "relaxation": {"converged": true, "steps": 8, "energy_change_ev": -0.149, "largest_force_left_ev_per_angstrom": 0.023}, "structure_from_the_learned_potential": {"cubic_cell_side_angstrom": 10.562, "positions_angstrom": {"La": [[7.676, 3.137, 0.103], [3.842, 3.953, 10.345], [3.409, 9.365, 5.417], [1.059, 9.383, 2.122], [8.849, 1.491, 3.174], [1.922, 0.7, 8.636], [5.568, 3.375, 3.181], [7.228, 8.54, 4.665], [9.923, 5.602, 2.13], [9.432, 2.838, 6.739], [1.51, 5.739, 6.214], [8.44, 10.298, 8.899], [4.761, 10.273, 0.697], [2.449, 7.396, 9.83], [5.574, 4.919, 6.893], [9.026, 6.601, 8.954], [6.149, 6.704, 0.78]], "N": [[2.551, 2.618, 3.851], [10.313, 10.163, 6.976], [1.293, 2.976, 9.803], [2.507, 5.181, 8.385], [0.173, 1.409, 4.861]], "O": [[0.581, 5.737, 10.232], [6.184, 5.294, 4.581], [4.035, 1.318, 9.172], [5.799, 4.331, 1.066], [6.499, 6.352, 8.651], [7.203, 8.887, 2.294], [5.631, 10.5, 5.043], [7.703, 1.614, 5.385], [1.68, 3.986, 1.657], [8.485, 6.579, 4.236], [10.521, 8.675, 9.167], [3.963, 2.076, 1.586], [2.087, 7.264, 2.105], [0.928, 4.942, 3.957], [8.806, 2.008, 8.744], [2.548, 0.964, 6.235], [8.393, 4.032, 3.682], [7.998, 8.425, 10.452], [4.05, 6.169, 0.119], [2.102, 8.827, 7.602], [3.462, 5.123, 3.114], [6.117, 0.893, 7.411], [1.341, 3.325, 6.258], [9.098, 9.88, 4.442], [1.38, 1.436, 1.616], [2.61, 9.718, 0.082], [1.111, 9.425, 4.587], [9.29, 10.389, 1.241], [10.521, 7.319, 6.95], [4.715, 7.55, 2.659], [9.842, 3.018, 1.294], [5.138, 7.599, 6.754], [2.952, 7.146, 4.661], [9.729, 7.914, 1.853], [10.329, 4.668, 8.059], [7.987, 4.781, 6.309], [7.437, 8.567, 7.624], [8.298, 5.486, 0.383], [5.254, 8.592, 9.396], [3.147, 10.544, 2.947], [5.759, 3.256, 8.736], [6.962, 1.975, 2.067], [5.328, 2.684, 5.612], [6.438, 0.941, 9.965]], "Si": [[2.794, 1.501, 2.552], [3.331, 6.832, 3.093], [6.014, 7.877, 8.118], [2.123, 4.17, 3.234], [1.049, 4.581, 9.096], [1.698, 2.045, 5.325], [0.814, 2.81, 0.84], [0.44, 8.736, 7.58], [6.165, 1.296, 5.799], [5.576, 1.623, 8.754], [10.469, 10.316, 5.266], [8.542, 8.932, 1.353], [7.83, 5.171, 4.708]]}}, "structure_relaxed_by_dft": {"cubic_cell_side_angstrom": 10.562, "positions_angstrom": {"La": [[7.674, 3.157, 0.093], [3.836, 3.971, 10.308], [3.446, 9.325, 5.481], [1.003, 9.385, 2.222], [8.866, 1.501, 3.162], [1.91, 0.668, 8.667], [5.57, 3.373, 3.165], [7.321, 8.555, 4.683], [9.943, 5.609, 2.114], [9.451, 2.8, 6.737], [1.449, 5.75, 6.239], [8.402, 10.304, 8.858], [4.723, 10.29, 0.663], [2.437, 7.398, 9.814], [5.599, 4.941, 6.829], [9.03, 6.614, 8.978], [6.121, 6.709, 0.813]], "N": [[2.593, 2.62, 3.855], [10.312, 10.202, 6.972], [1.282, 2.985, 9.809], [2.467, 5.229, 8.422], [0.23, 1.395, 4.828]], "O": [[0.538, 5.729, 10.252], [6.195, 5.359, 4.565], [4.037, 1.318, 9.145], [5.809, 4.351, 1.047], [6.483, 6.345, 8.659], [7.237, 8.871, 2.327], [5.663, 10.481, 5.048], [7.758, 1.543, 5.415], [1.688, 3.996, 1.661], [8.543, 6.551, 4.212], [10.496, 8.723, 9.154], [3.954, 2.057, 1.556], [2.061, 7.284, 2.15], [0.946, 4.917, 3.98], [8.802, 1.999, 8.737], [2.598, 0.942, 6.214], [8.326, 4.008, 3.653], [7.961, 8.442, 10.451], [4.019, 6.17, 0.144], [2.068, 8.816, 7.594], [3.477, 5.129, 3.094], [6.126, 0.892, 7.408], [1.373, 3.296, 6.286], [9.206, 9.847, 4.366], [1.359, 1.442, 1.637], [2.592, 9.791, 0.02], [1.168, 9.374, 4.669], [9.283, 10.382, 1.257], [10.466, 7.331, 6.976], [4.69, 7.569, 2.671], [9.842, 3.043, 1.306], [5.063, 7.571, 6.804], [2.965, 7.095, 4.697], [9.729, 7.904, 1.795], [10.321, 4.666, 8.059], [7.992, 4.774, 6.271], [7.37, 8.563, 7.586], [8.289, 5.498, 0.415], [5.22, 8.57, 9.409], [3.126, 10.542, 2.937], [5.748, 3.256, 8.72], [6.975, 1.988, 2.058], [5.408, 2.686, 5.576], [6.422, 0.963, 9.96]], "Si": [[2.792, 1.503, 2.543], [3.32, 6.84, 3.115], [5.977, 7.857, 8.131], [2.145, 4.173, 3.238], [1.03, 4.59, 9.113], [1.735, 2.036, 5.332], [0.81, 2.819, 0.851], [0.404, 8.755, 7.573], [6.202, 1.278, 5.789], [5.574, 1.631, 8.736], [10.52, 10.322, 5.269], [8.536, 8.933, 1.338], [7.831, 5.17, 4.674]]}}, "run_times": ["a learned potential's quench at 7 K/ps in LAMMPS, 4 melts to a run, 4 runs (400 to 402 atoms): 3,733 to 4,779 s each on 4 vCPUs (AMD EPYC).", "a learned potential's quench of 6 small cells in LAMMPS (79 atoms): 173 s on 4 vCPUs (AMD EPYC).", "r²SCAN relaxation, 6 runs (79 to 84 atoms): 39 to 225 s each on 16 vCPUs (AMD EPYC, Intel Xeon).", "r²SCAN single point, 6 runs (79 to 84 atoms): 7 to 13 s each on 16 vCPUs (AMD EPYC).", "HSE06 single point, 6 runs (79 to 84 atoms): 21 to 40 s each on 16 vCPUs (AMD EPYC, Intel Xeon)."]}